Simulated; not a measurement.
{"subject": "Diffusion of the Ir vacancy along the Σ3 (111)[1-10] symmetric tilt boundary of IrAl (CsCl type)", "series": ["Vacancies, alone or with a guest, diffusing along the Σ3 (111)[1-10] symmetric tilt boundary of IrAl (CsCl type), in which the moving element changes", "Diffusion of the Ir vacancy along grain boundaries of IrAl (CsCl type), in which the boundary changes"], "method": "Plane-wave PAW r²SCAN, at a cutoff of 570 eV, with no spin–orbit coupling, zero-point energy, tunnelling or entropy. The periodic cell has 128 sites and one defect, 8.5 Å from its images. Its size is fixed, as are the atoms at its second boundary, 14.5 Å away. The perfect crystal's cell has 128 sites, and meshes that are about as dense. The perfect crystal's lowest form was also relaxed in r²SCAN in a cell of 432 sites. That changes its lowest energy by -0.14 eV in r²SCAN, and the segregation energies count from there. PBEsol and RPBE take r²SCAN's change. The perfect crystal's barriers are still the smaller cell's. A learned potential proposed the defect's forms and the hops between them, some of several atoms at once, within about 4.5 Å of the boundary. An optimiser of ours then relaxed on r²SCAN's forces the forms that might be lowest, and the forms and saddles of the lowest routes, aiming at 0.03 eV/Å, on 6 k-points and with a Gaussian smearing of 0.25 eV. Those runs had no spin. Hops in which atoms pass from site to site in a ring round the cell, or that take an antisite about half its width from the rest of the defect, were left out. Each relaxed hop was traced from end to end, in steps that move no atom by more than about 1 Å, so a short one may have no points but its ends and its top. No frequencies were calculated. Each energy is a single point on 32 k-points, with a search for lower electronic states, extrapolated from a smearing of 0.15 eV. There the program solves a few k-points and interpolates to the rest, and the search's trials take a coarser mesh. The other methods are such single points on r²SCAN's deciding structures, on 32 k-points, scaled to their own volume of IrAl: PBEsol (330 eV, lengths × 0.9984) and RPBE (330 eV, lengths × 1.0128). Lengths, charges and moments are r²SCAN's. A route is a chain of hops that carries the defect on without end, at least partly along the named direction, and its migration barrier is its highest point over that defect's lowest form. Either element could hop into the vacancy, making antisites near it (up to three in the search's starts), so the defect is any such group that lacks one Ir atom, and it travels whole. Routes that need a second vacancy are left out. The clean boundary has the crystal's composition, and a strongly bound defect may mean that a real one doesn't. Each migration barrier counts from the lowest state in its own cell, so where the boundary binds the mover it can have a higher one than the crystal and still carry more.", "known_errors": "In random cases without a gap, a second search, twice as hard and on another potential, changed the easiest direction's value by 0.03 eV on average (2% of the mean value), and by over 0.1 eV in 4 of 32, and the other direction's by 0.02 eV on average (1% of the mean value), and by over 0.1 eV in 3 of 32. In tests, mostly of metals' grain boundaries, a new search in a cell of about twice the area changed the easiest direction's value by 0.15 eV on average (8% of the mean value), and by over 0.1 eV in 7 of 12, and the other direction's by 0.13 eV on average (6% of the mean value), and by over 0.1 eV in 3 of 11. One ordered boundary or interface at 0 K isn't a real one, which is more disordered and has many routes. Perfect IrAl is barely stable against vacancies, and in r²SCAN slightly unstable. ", "lab_check": "Too few measurements could be compared to pass or fail our migration barriers in conducting compounds. The mean error of r²SCAN was 1.56 eV for 3 loosely measured activation energies of guests in films of TiN (205% of their size, with all of ours too high). Such measurements disagree widely, and a film may have open gaps between its grains.", "clean_boundary": {"method": "r²SCAN", "crystal": "CsCl type", "sigma": 3, "disorientation_deg": 60.0, "energy_J_m2": 1.556, "excess_volume_A": 0.63, "work_of_separation_J_m2": 3.53, "roomiest_hole_radius_A": 2.11, "roomiest_hole_radius_in_the_bulk_A": 1.67, "repeat_in_coincidence_cells": 1, "found_by": "A search of 949 trials on interatomic potentials, ranked by the learned PET-MAD, varied the grains' slide, the boundary's number of atoms and its repeat, at the crystal's composition. r²SCAN relaxed the lowest candidates, and this is the lowest of those that ended soundly, or the simplest that ties with it."}, "in_the_perfect_crystal": [{"defect": "the Ir vacancy", "searched": {"PET-MAD": {"starts": 131, "forms": 63, "paths": 118}, "r²SCAN": {"forms": 9, "paths": 2, "further_tops_looked_at": 1}}, "forms": [{"form": "A", "emptiest_Ir_site_before_it_was_emptied": {"neighbours_A": {"Al": [2.59, 2.59, 2.59, 2.59, 2.59, 2.59, 2.59, 2.59], "Ir": [2.99, 2.99, 2.99, 2.99, 2.99, 2.99]}, "next_atom_beyond_those_A": 4.23, "Voronoi_volume_A3": 13.4}, "nearest_atom_to_that_site_now_A": 2.45, "over_the_lowest_form_eV": {"r²SCAN": 0.0}}, {"form": "B", "antisites": ["Al on Ir, 5.0 Å from the empty site"], "element_of_the_empty_site": "Al", "emptiest_Al_site_before_it_was_emptied": {"neighbours_A": {"Ir": [2.59, 2.59, 2.59, 2.59, 2.59, 2.59, 2.59, 2.59], "Al": [2.99, 2.99, 2.99, 2.99, 2.99, 2.99]}, "next_atom_beyond_those_A": 4.23, "Voronoi_volume_A3": 13.4}, "nearest_atom_to_that_site_now_A": 2.6, "over_the_lowest_form_eV": {"r²SCAN": 2.89}}, {"form": "C", "antisites": ["Al on Ir, 3.0 Å from the empty site", "Ir on Al, 2.6 Å from the empty site"], "element_of_the_empty_site": "Ir", "emptiest_Ir_site_before_it_was_emptied": {"neighbours_A": {"Al": [2.59, 2.59, 2.59, 2.59, 2.59, 2.59, 2.59, 2.59], "Ir": [2.99, 2.99, 2.99, 2.99, 2.99, 2.99]}, "next_atom_beyond_those_A": 4.23, "Voronoi_volume_A3": 13.4}, "nearest_atom_to_that_site_now_A": 2.09, "over_the_lowest_form_eV": {"r²SCAN": 3.68}}, {"form": "D", "emptiest_Ir_site_before_it_was_emptied": {"neighbours_A": {"Al": [2.59, 2.59, 2.59, 2.59, 2.59, 2.59, 2.59, 2.59], "Ir": [2.99, 2.99, 2.99, 2.99, 2.99, 2.99]}, "next_atom_beyond_those_A": 4.23, "Voronoi_volume_A3": 13.4}, "nearest_atom_to_that_site_now_A": 1.66, "host_atoms_well_off_their_sites": 2, "over_the_lowest_form_eV": {"r²SCAN": 3.94}}, {"form": "E", "antisites": ["Al on Ir, 4.2 Å from the empty site", "Ir on Al, 5.0 Å from the empty site"], "element_of_the_empty_site": "Ir", "emptiest_Ir_site_before_it_was_emptied": {"neighbours_A": {"Al": [2.59, 2.59, 2.59, 2.59, 2.59, 2.59, 2.59, 2.59], "Ir": [2.99, 2.99, 2.99, 2.99, 2.99, 2.99]}, "next_atom_beyond_those_A": 4.23, "Voronoi_volume_A3": 13.4}, "nearest_atom_to_that_site_now_A": 2.34, "over_the_lowest_form_eV": {"r²SCAN": 4.22}}, {"form": "F", "antisites": ["Al on Ir, 2.6 Å from the empty site", "Al on Ir, 2.6 Å from the empty site"], "atoms_between_sites": ["Ir"], "element_of_the_empty_site": "Al", "emptiest_Al_site_before_it_was_emptied": {"neighbours_A": {"Ir": [2.59, 2.59, 2.59, 2.59, 2.59, 2.59, 2.59, 2.59], "Al": [2.99, 2.99, 2.99, 2.99, 2.99, 2.99]}, "next_atom_beyond_those_A": 4.23, "Voronoi_volume_A3": 13.4}, "nearest_atom_to_that_site_now_A": 2.13, "over_the_lowest_form_eV": {"r²SCAN": 4.38}}, {"form": "G", "antisites": ["Al on Ir, 5.2 Å from the empty site", "Ir on Al, 5.0 Å from the empty site"], "element_of_the_empty_site": "Ir", "emptiest_Ir_site_before_it_was_emptied": {"neighbours_A": {"Al": [2.59, 2.59, 2.59, 2.59, 2.59, 2.59, 2.59, 2.59], "Ir": [2.99, 2.99, 2.99, 2.99, 2.99, 2.99]}, "next_atom_beyond_those_A": 4.23, "Voronoi_volume_A3": 13.4}, "nearest_atom_to_that_site_now_A": 2.44, "over_the_lowest_form_eV": {"r²SCAN": 4.44}}, {"form": "H", "antisites": ["Al on Ir, 4.2 Å from the empty site", "Ir on Al, 2.6 Å from the empty site"], "element_of_the_empty_site": "Ir", "emptiest_Ir_site_before_it_was_emptied": {"neighbours_A": {"Al": [2.59, 2.59, 2.59, 2.59, 2.59, 2.59, 2.59, 2.59], "Ir": [2.99, 2.99, 2.99, 2.99, 2.99, 2.99]}, "next_atom_beyond_those_A": 4.23, "Voronoi_volume_A3": 13.4}, "nearest_atom_to_that_site_now_A": 2.11, "over_the_lowest_form_eV": {"r²SCAN": 4.57}}], "main_hops": [{"hop": 1, "between_forms": ["F", "C"], "atoms_that_move_A": [["Al", 2.06]], "Al_at_the_top": {"neighbours_A": {"Ir": [2.39, 2.51, 2.52], "Al": [2.45, 2.62, 2.62, 2.74, 2.84, 2.84]}, "next_atom_beyond_those_A": 3.13, "Voronoi_volume_A3": 15.0, "Bader_charge_e": 2.08}, "top_over_its_two_ends_eV": {"r²SCAN": [0.01, 0.71]}, "top_over_the_lowest_form_eV": {"r²SCAN": 4.39}}, {"hop": 2, "between_forms": ["A", "C"], "atoms_that_move_A": [["Al", 2.66], ["Ir", 2.1]], "Al_at_the_top": {"neighbours_A": {"Ir": [2.37, 2.79, 2.8, 2.83, 3.11, 3.11], "Al": [2.53, 2.62, 2.63, 2.65, 2.7, 2.7, 2.71]}, "next_atom_beyond_those_A": 4.07, "Voronoi_volume_A3": 13.6}, "top_over_its_two_ends_eV": {"r²SCAN": [4.77, 1.09]}, "top_over_the_lowest_form_eV": {"r²SCAN": 4.77}}], "lowest_route_in_any_direction": {"hops_in_a_repeat": 4, "repeat_A": 2.99, "highest_hop": 2, "migration_barrier_eV": {"r²SCAN": 4.77, "PBEsol": 4.57, "RPBE": 4.24}}}], "at_the_boundary": [{"defect": "the Ir vacancy", "searched": {"PET-MAD": {"starts": 410, "forms": 250, "paths": 642}, "r²SCAN": {"forms": 11, "paths": 5, "further_tops_looked_at": 6}}, "forms": [{"form": "A", "emptiest_Ir_site_before_it_was_emptied": {"height_A": 1.29, "neighbours_A": {"Al": [2.5, 2.53, 2.53, 2.53, 2.76, 2.76, 2.76], "Ir": [2.58, 2.97, 2.97, 2.97]}, "next_atom_beyond_those_A": 4.07, "Voronoi_volume_A3": 14.3}, "nearest_atom_to_that_site_now_A": 2.29, "over_the_lowest_form_eV": {"r²SCAN": 0.0}}, {"form": "B", "emptiest_Ir_site_before_it_was_emptied": {"height_A": 2.97, "neighbours_A": {"Al": [2.52, 2.58, 2.58, 2.58, 2.65, 2.65, 2.65, 2.97], "Ir": [2.97, 2.97, 2.97, 2.97, 2.97, 2.97]}, "next_atom_beyond_those_A": 4.19, "Voronoi_volume_A3": 13.9}, "nearest_atom_to_that_site_now_A": 2.4, "over_the_lowest_form_eV": {"r²SCAN": 0.07}}, {"form": "C", "antisites": ["Al on Ir, 2.5 Å from the empty site"], "element_of_the_empty_site": "Al", "emptiest_Al_site_before_it_was_emptied": {"height_A": 3.79, "neighbours_A": {"Ir": [2.5, 2.58, 2.58, 2.58, 2.59, 2.6, 2.6, 2.6], "Al": [2.98, 2.98, 2.98, 3.05, 3.05, 3.05]}, "next_atom_beyond_those_A": 4.22, "Voronoi_volume_A3": 13.3}, "nearest_atom_to_that_site_now_A": 2.24, "over_the_lowest_form_eV": {"r²SCAN": 0.76}}, {"form": "D", "antisites": ["Al on Ir, 4.2 Å from the empty site"], "atoms_between_sites": ["Ir"], "element_of_the_empty_site": "Ir", "emptiest_Ir_site_before_it_was_emptied": {"height_A": 1.29, "neighbours_A": {"Al": [2.5, 2.53, 2.53, 2.53, 2.76, 2.76, 2.76], "Ir": [2.58, 2.97, 2.97, 2.97]}, "next_atom_beyond_those_A": 4.07, "Voronoi_volume_A3": 14.3}, "nearest_atom_to_that_site_now_A": 2.24, "host_atoms_well_off_their_sites": 1, "over_the_lowest_form_eV": {"r²SCAN": 1.1}}, {"form": "E", "emptiest_Ir_site_before_it_was_emptied": {"height_A": 2.97, "neighbours_A": {"Al": [2.52, 2.58, 2.58, 2.58, 2.65, 2.65, 2.65, 2.97], "Ir": [2.97, 2.97, 2.97, 2.97, 2.97, 2.97]}, "next_atom_beyond_those_A": 4.19, "Voronoi_volume_A3": 13.9}, "nearest_atom_to_that_site_now_A": 2.38, "host_atoms_well_off_their_sites": 1, "over_the_lowest_form_eV": {"r²SCAN": 1.18}}, {"form": "F", "emptiest_Ir_site_before_it_was_emptied": {"height_A": 1.29, "neighbours_A": {"Al": [2.5, 2.53, 2.53, 2.53, 2.76, 2.76, 2.76], "Ir": [2.58, 2.97, 2.97, 2.97]}, "next_atom_beyond_those_A": 4.07, "Voronoi_volume_A3": 14.3}, "nearest_atom_to_that_site_now_A": 2.34, "host_atoms_well_off_their_sites": 1, "over_the_lowest_form_eV": {"r²SCAN": 1.26}}, {"form": "G", "emptiest_Ir_site_before_it_was_emptied": {"height_A": 1.29, "neighbours_A": {"Al": [2.5, 2.53, 2.53, 2.53, 2.76, 2.76, 2.76], "Ir": [2.58, 2.97, 2.97, 2.97]}, "next_atom_beyond_those_A": 4.07, "Voronoi_volume_A3": 14.3}, "nearest_atom_to_that_site_now_A": 2.46, "host_atoms_well_off_their_sites": 1, "over_the_lowest_form_eV": {"r²SCAN": 1.26}}, {"form": "H", "emptiest_Ir_site_before_it_was_emptied": {"height_A": 1.29, "neighbours_A": {"Al": [2.5, 2.53, 2.53, 2.53, 2.76, 2.76, 2.76], "Ir": [2.58, 2.97, 2.97, 2.97]}, "next_atom_beyond_those_A": 4.07, "Voronoi_volume_A3": 14.3}, "nearest_atom_to_that_site_now_A": 2.35, "host_atoms_well_off_their_sites": 1, "over_the_lowest_form_eV": {"r²SCAN": 1.48}}, {"form": "I", "emptiest_Ir_site_before_it_was_emptied": {"height_A": 1.29, "neighbours_A": {"Al": [2.5, 2.53, 2.53, 2.53, 2.76, 2.76, 2.76], "Ir": [2.58, 2.97, 2.97, 2.97]}, "next_atom_beyond_those_A": 4.07, "Voronoi_volume_A3": 14.3}, "nearest_atom_to_that_site_now_A": 2.35, "host_atoms_well_off_their_sites": 1, "over_the_lowest_form_eV": {"r²SCAN": 1.58}}], "main_hops": [{"hop": 1, "between_forms": ["A", "D"], "atoms_that_move_A": [["Ir", 2.46], ["Al", 2.3]], "Ir_at_the_top": {"height_A": 1.09, "neighbours_A": {"Al": [2.48, 2.56, 2.62, 2.82, 3.02], "Ir": [2.73, 2.75, 2.83, 2.89]}, "next_atom_beyond_those_A": 3.43, "Voronoi_volume_A3": 17.0, "Bader_charge_e": -1.49}, "top_over_its_two_ends_eV": {"r²SCAN": [1.58, 0.48]}, "top_over_the_lowest_form_eV": {"r²SCAN": 1.58}}, {"hop": 2, "between_forms": ["I", "D"], "atoms_that_move_A": [["Al", 2.49]], "Al_at_the_top": {"height_A": 1.88, "neighbours_A": {"Ir": [2.27, 2.41, 2.44], "Al": [2.51]}, "next_atom_beyond_those_A": 2.85, "Voronoi_volume_A3": 16.4, "Bader_charge_e": 2.11}, "top_over_its_two_ends_eV": {"r²SCAN": [0.42, 0.9]}, "top_over_the_lowest_form_eV": {"r²SCAN": 2.0}}], "lowest_route_along_[1-10]": {"hops_in_a_repeat": 4, "repeat_A": {"[1-10]": 2.12, "[11-2]": 3.67}, "highest_hop": 2, "migration_barrier_eV": {"r²SCAN": 2.0, "PBEsol": 2.01, "RPBE": 1.76}}, "lowest_route_along_[11-2]": {"hops_in_a_repeat": 4, "repeat_A": {"[1-10]": 2.12, "[11-2]": 3.67}, "highest_hop": 2, "migration_barrier_eV": {"r²SCAN": 2.0, "PBEsol": 2.01, "RPBE": 1.76}}}], "result": {"in the perfect crystal": {"migration_barrier_eV": {"r²SCAN": 4.77, "PBEsol": 4.57, "RPBE": 4.24}}, "along [1-10]": {"migration_barrier_eV": {"r²SCAN": 2.0, "PBEsol": 2.01, "RPBE": 1.76}}, "along [11-2]": {"migration_barrier_eV": {"r²SCAN": 2.0, "PBEsol": 2.01, "RPBE": 1.76}}, "segregation_energy_eV_negative_if_bound": {"r²SCAN": 1.36, "PBEsol": 1.22, "RPBE": 1.22}, "easiest_top_over_the_lowest_state_in_the_perfect_crystal_eV": {"r²SCAN": 3.37, "PBEsol": 3.23, "RPBE": 2.98}, "easiest_direction_less_the_perfect_crystal_eV": {"r²SCAN": -2.77, "PBEsol": -2.57, "RPBE": -2.48}, "agreement": "The methods agree on the sign. In r²SCAN, PBEsol and RPBE the migration barrier is lower along the boundary. They span 0.29 eV, or 10% of the largest.", "with_the_segregation_energy_counted": {"about": "That difference plus the segregation energy is the change in the activation energy of the flux that this defect carries, while it's dilute and in equilibrium with the perfect crystal. A strongly bound one soon fills its sites, and then gains less. Another defect may carry more.", "easiest_direction_less_the_perfect_crystal_eV": {"r²SCAN": -1.41, "PBEsol": -1.35, "RPBE": -1.26}, "agreement": "The methods agree on the sign. In r²SCAN, PBEsol and RPBE that flux has a lower activation energy along the boundary. They span 0.15 eV, or 11% of the largest."}, "log10_rates": {"about": "The common logarithm of (kT/h) exp(−E/kT), per second, with that migration barrier as E. The prefactor is assumed, and entropies and correlation are left out, so it may be off by a few powers of ten. It's for a defect that is already there.", "at_100_C": {"easiest direction": {"r²SCAN": -14.1, "PBEsol": -14.3, "RPBE": -10.9, "spread": 3.4}, "perfect crystal": {"r²SCAN": -51.5, "PBEsol": -48.8, "RPBE": -44.4, "spread": 7.1}}, "at_400_C": {"easiest direction": {"r²SCAN": -1.8, "PBEsol": -1.9, "RPBE": -0.0, "spread": 1.9}, "perfect crystal": {"r²SCAN": -22.6, "PBEsol": -21.1, "RPBE": -18.6, "spread": 4.0}}}}, "structures": {"of": "the Ir vacancy, at the boundary, relaxed in r²SCAN", "cell_A": [[8.4672, 0.0, 0.0], [4.2336, 7.3328, 0.0], [0.0, 0.0, 28.9184]], "boundary_at_z_A": 14.46, "symbols": "Al Al Al Al Al Al Al Al Al Al Al Al Ir Ir Ir Ir Ir Ir Ir Ir Al Al Al Al Al Al Al Al Al Al Al Al Al Al Al Al Al Al Al Al Al Al Al Al Al Al Al Al Al Al Al Al Al Al Al Al Al Al Al Al Al Al Al Al Al Al Al Al Al Al Al Al Ir Ir Ir Ir Ir Ir Ir Ir Ir Ir Ir Ir Ir Ir Ir Ir Ir Ir Ir Ir Ir Ir Ir Ir Ir Ir Ir Ir Ir Ir Ir Ir Ir Ir Ir Ir Ir Ir Ir Ir Ir Ir Ir Ir Ir Ir Ir Ir Ir Ir Ir Ir Ir Ir Ir", "lowest_form_A": [[3.18, 0.61, 0.0], [1.06, 1.83, 1.96], [1.06, 1.83, 26.96], [5.29, 4.28, 0.0], [3.18, 5.5, 1.96], [3.18, 5.5, 26.96], [7.41, 0.61, 0.0], [5.29, 1.83, 1.96], [5.29, 1.83, 26.96], [9.53, 4.28, 0.0], [7.41, 5.5, 1.96], [7.41, 5.5, 26.96], [3.18, 3.06, 1.29], [3.18, 3.06, 27.63], [5.29, 6.72, 1.29], [5.29, 6.72, 27.63], [7.41, 3.06, 1.29], [7.41, 3.06, 27.63], [9.53, 6.72, 1.29], [9.53, 6.72, 27.63], [3.18, 3.06, 3.8], [3.18, 0.61, 5.52], [1.06, 1.83, 7.26], [3.18, 3.05, 9.01], [3.18, 0.61, 10.88], [1.09, 1.82, 12.5], [3.18, 3.0, 14.46], [1.08, 1.82, 16.36], [3.18, 0.61, 18.14], [3.18, 3.06, 19.92], [1.06, 1.83, 21.66], [3.18, 0.61, 23.4], [3.18, 3.06, 25.12], [5.29, 6.72, 3.8], [5.29, 4.28, 5.51], [3.18, 5.5, 7.25], [5.3, 6.73, 9.01], [5.29, 4.28, 10.69], [3.18, 5.5, 12.54], [5.35, 6.75, 14.45], [3.18, 5.5, 16.38], [5.3, 4.28, 18.22], [5.3, 6.72, 19.92], [3.18, 5.5, 21.67], [5.29, 4.28, 23.41], [5.29, 6.72, 25.12], [7.41, 3.06, 3.79], [7.41, 0.61, 5.51], [5.29, 1.83, 7.26], [7.41, 3.06, 9.0], [7.41, 0.61, 10.69], [5.26, 1.82, 12.5], [7.42, 3.06, 14.44], [5.28, 1.82, 16.36], [7.41, 0.62, 18.22], [7.41, 3.06, 19.91], [5.29, 1.83, 21.66], [7.41, 0.61, 23.41], [7.41, 3.06, 25.12], [9.53, 6.72, 3.8], [9.53, 4.28, 5.51], [7.41, 5.51, 7.26], [9.52, 6.73, 9.01], [9.53, 4.28, 10.69], [7.41, 5.54, 12.5], [9.48, 6.76, 14.46], [7.41, 5.52, 16.36], [9.52, 4.28, 18.22], [9.53, 6.72, 19.92], [7.41, 5.5, 21.66], [9.53, 4.28, 23.41], [9.53, 6.72, 25.12], [3.18, 0.61, 2.98], [1.06, 1.83, 4.68], [3.18, 3.06, 6.4], [3.18, 0.61, 8.12], [1.08, 1.83, 9.83], [3.18, 3.04, 11.56], [3.18, 0.61, 15.63], [3.18, 3.07, 17.39], [1.07, 1.83, 19.08], [3.18, 0.61, 20.8], [3.18, 3.06, 22.52], [1.06, 1.83, 24.24], [3.18, 0.61, 25.94], [5.29, 4.28, 2.98], [3.18, 5.5, 4.67], [5.29, 6.72, 6.4], [5.3, 4.28, 8.1], [3.18, 5.5, 9.8], [5.31, 6.73, 11.56], [5.31, 4.27, 13.18], [5.3, 4.28, 15.73], [5.28, 6.72, 17.39], [3.18, 5.5, 19.11], [5.3, 4.28, 20.82], [5.29, 6.72, 22.52], [3.18, 5.5, 24.24], [5.29, 4.28, 25.94], [7.41, 0.61, 2.98], [5.29, 1.83, 4.68], [7.41, 3.06, 6.39], [7.41, 0.62, 8.1], [5.28, 1.83, 9.84], [7.41, 3.06, 11.5], [7.41, 0.63, 13.18], [7.41, 0.62, 15.73], [7.41, 3.06, 17.39], [5.29, 1.83, 19.08], [7.41, 0.62, 20.82], [7.41, 3.06, 22.52], [5.29, 1.83, 24.24], [7.41, 0.61, 25.94], [9.52, 4.28, 2.98], [7.41, 5.5, 4.68], [9.53, 6.72, 6.4], [9.52, 4.28, 8.1], [7.41, 5.52, 9.83], [9.52, 6.73, 11.56], [9.51, 4.27, 13.18], [9.53, 4.28, 15.73], [9.54, 6.72, 17.39], [7.41, 5.51, 19.08], [9.52, 4.28, 20.82], [9.53, 6.72, 22.52], [7.41, 5.5, 24.24], [9.53, 4.28, 25.94]], "top_of_the_easiest_route_A": [[3.18, 0.61, 0.0], [1.06, 1.83, 1.96], [1.06, 1.83, 26.96], [5.29, 4.28, 0.0], [3.18, 5.5, 1.96], [3.18, 5.5, 26.96], [7.41, 0.61, 0.0], [5.29, 1.83, 1.96], [5.29, 1.83, 26.96], [9.53, 4.28, 0.0], [7.41, 5.5, 1.96], [7.41, 5.5, 26.96], [3.18, 3.06, 1.29], [3.18, 3.06, 27.63], [5.29, 6.72, 1.29], [5.29, 6.72, 27.63], [7.41, 3.06, 1.29], [7.41, 3.06, 27.63], [9.53, 6.72, 1.29], [9.53, 6.72, 27.63], [3.16, 3.03, 3.79], [3.15, 0.57, 5.52], [1.02, 1.77, 7.24], [3.12, 2.96, 9.0], [3.14, 0.49, 10.9], [1.08, 1.78, 12.44], [3.18, 3.1, 14.46], [1.18, 1.96, 16.34], [3.25, 0.72, 18.15], [3.24, 3.13, 19.91], [1.11, 1.89, 21.67], [3.21, 0.66, 23.41], [3.2, 3.08, 25.13], [5.28, 6.7, 3.79], [5.26, 4.24, 5.49], [3.13, 5.44, 7.23], [5.25, 6.65, 8.98], [5.18, 4.16, 10.63], [3.21, 5.41, 12.49], [5.3, 6.86, 14.48], [3.3, 5.58, 16.34], [5.36, 4.36, 18.14], [5.35, 6.8, 19.94], [3.22, 5.55, 21.67], [5.32, 4.32, 23.41], [5.31, 6.75, 25.13], [7.39, 3.03, 3.79], [7.38, 0.57, 5.5], [5.25, 1.77, 7.24], [7.36, 2.98, 8.97], [7.31, 0.5, 10.66], [5.25, 1.78, 12.48], [7.53, 3.04, 14.49], [5.35, 1.97, 16.31], [7.46, 0.7, 18.27], [7.46, 3.13, 19.94], [5.33, 1.9, 21.66], [7.44, 0.65, 23.42], [7.43, 3.08, 25.13], [9.51, 6.7, 3.79], [9.49, 4.24, 5.5], [7.37, 5.44, 7.27], [9.45, 6.64, 9.03], [9.47, 4.19, 10.68], [6.55, 4.93, 12.58], [9.88, 6.92, 14.54], [7.45, 5.58, 16.66], [9.61, 4.37, 18.23], [9.59, 6.8, 19.93], [7.45, 5.56, 21.7], [9.56, 4.32, 23.42], [9.54, 6.75, 25.13], [3.16, 0.6, 2.98], [1.03, 1.8, 4.67], [3.14, 3.01, 6.39], [3.14, 0.54, 8.11], [1.02, 1.75, 9.79], [3.18, 2.94, 11.57], [3.24, 0.77, 15.64], [3.26, 3.18, 17.35], [1.14, 1.92, 19.1], [3.23, 0.68, 20.82], [3.21, 3.11, 22.53], [1.08, 1.87, 24.25], [3.19, 0.63, 25.94], [5.28, 4.26, 2.97], [3.15, 5.47, 4.66], [5.26, 6.67, 6.39], [5.24, 4.2, 8.08], [3.11, 5.41, 9.78], [5.2, 6.64, 11.5], [7.73, 5.82, 14.31], [5.42, 4.4, 15.58], [5.35, 6.83, 17.42], [3.25, 5.57, 19.1], [5.34, 4.34, 20.82], [5.33, 6.77, 22.53], [3.2, 5.53, 24.25], [5.3, 4.29, 25.94], [7.4, 0.6, 2.97], [5.27, 1.8, 4.67], [7.37, 3.01, 6.38], [7.35, 0.55, 8.09], [5.22, 1.74, 9.82], [7.34, 2.94, 11.47], [7.44, 0.59, 13.14], [7.52, 0.74, 15.81], [7.49, 3.13, 17.42], [5.34, 1.92, 19.08], [7.46, 0.68, 20.83], [7.45, 3.1, 22.53], [5.32, 1.87, 24.25], [7.42, 0.63, 25.94], [9.51, 4.26, 2.97], [7.38, 5.47, 4.67], [9.49, 6.67, 6.39], [9.48, 4.22, 8.09], [7.34, 5.43, 9.85], [9.48, 6.61, 11.6], [9.56, 4.17, 13.14], [9.6, 4.43, 15.75], [9.61, 6.82, 17.41], [7.46, 5.58, 19.15], [9.58, 4.34, 20.83], [9.57, 6.77, 22.53], [7.43, 5.53, 24.25], [9.54, 4.29, 25.94]]}, "run_times": ["search for forms and paths on the learned potential PET-MAD, 2 runs (127 atoms): 2,124 to 3,364 s each on 16 vCPUs (AMD EPYC).", "r²SCAN relaxations of forms, paths and saddles in the DFT code, 25 runs (127 atoms): 34 to 2,134 s each on 8 vCPUs (AMD EPYC, Intel Xeon).", "search for forms and paths on the learned potential PET-MAD, 13 runs (127 atoms): 3 to 1,347 s each on 8 vCPUs (AMD EPYC, Intel Xeon).", "r²SCAN single point, with a search for lower electronic states, in the DFT code, 16 runs (127 to 128 atoms): 35 to 44 s each on one H200.", "r²SCAN single point, with a search for lower electronic states, in the DFT code, 9 runs (127 to 432 atoms): 36 to 102 s each on one H100.", "PBEsol stresses of the perfect crystal, for its lattice, in the DFT code (2 atoms): 8 s on 16 vCPUs (AMD EPYC).", "PBEsol single point, with a search for lower electronic states, in the DFT code, 4 runs (127 to 128 atoms): 16 s each on one H200.", "PBEsol single point, with a search for lower electronic states, in the DFT code (127 atoms): 18 s on one H100.", "RPBE stresses of the perfect crystal, for its lattice, in the DFT code (2 atoms): 8 s on 16 vCPUs (AMD EPYC).", "RPBE single point, with a search for lower electronic states, in the DFT code, 4 runs (127 to 128 atoms): 16 to 23 s each on one H200.", "RPBE single point, with a search for lower electronic states, in the DFT code (127 atoms): 17 s on one H100.", "r²SCAN single point, with a search for lower electronic states, in the DFT code (128 atoms): 322 s on 16 vCPUs (AMD EPYC).", "PBEsol single point, with a search for lower electronic states, in the DFT code (128 atoms): 93 s on 16 vCPUs (AMD EPYC).", "RPBE single point, with a search for lower electronic states, in the DFT code (128 atoms): 83 s on 16 vCPUs (AMD EPYC).", "r²SCAN relaxation (127 atoms): 120 s on 8 vCPUs (AMD EPYC).", "r²SCAN relaxation (431 atoms): 20 s on one H100."]}